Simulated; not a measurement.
{"property": "local vibrational modes of a defect", "host": "wurtzite GaN", "formula": "GaN", "defect": "S on a site of N paired with a vacancy of Ga", "symbol": "S_N–v_Ga", "charge": "+1", "space_group_of_the_host": "P6_3mc", "series": ["Local modes of S on a site of N paired with another defect, in wurtzite GaN", "Local modes of S_N–v_Ga in wurtzite GaN, by charge", "Local modes of S_N–v_Ga(+1) across hosts"], "method": "Every value is calculated by DFT, and not measured, in the plane-wave PAW program VASP 6.6.1, and is in the meta-GGA r²SCAN unless it's under another method's name. The cell has 72 sites, on the lattice of r²SCAN in our DFT code, with one mean-value k-point, a cutoff of 500 eV and the PAW files Ga_d_GW, N_GW_new and S_GW. Its charge has a uniform background, and its forces no correction for that. Each run began with a rough one in PBEsol, from neutral atoms, whose mismatch in charge can set off a BRMIX warning there. The form and spin that it starts from were the lowest at this charge in HSE06, in a search of many sites, shapes and spins in our DFT code, on an earlier build, in which this charge is stable for some Fermi levels. That leaves out states whose carrier spreads into the host's bands. Such a search misses a lower form in about 4% of cases. r²SCAN relaxed that start, and moved the light atom (S#1) by ±0.02 Å along three axes. The other force constants began as the perfect supercell's in r²SCAN, with guessed springs for new bonds. Those that a local mode needs were then calculated, by further moves along it, until at least 95% of it lay along calculated moves. That analysis is by our own code. To compare methods, the screened hybrid HSE06 and the GGAs PBEsol and RPBE were each set to relax the defect in that cell, and to move it there along the highest of those modes, up to three (only the highest of a degenerate set), allowing for a small change in their shape. All keep that one lattice. Each method's own would change its values. There is no dispersion term, spin–orbit coupling, temperature or zero-point expansion of the lattice.", "lab_check": "For modes of heavier atoms, r²SCAN passed a check against 45 measured lines in semiconductors, with none in an oxide. It found no mode for one. Its harmonic values of the rest were 2.0% off on average and 9% at worst, and its changes between defects in one host were 8% off, with the right sign in 269 of the 270 that were over 3%. HSE06 was about 2% off, and PBEsol and RPBE 3 to 4% too low. Over both H and heavier atoms, 45 isotope shifts were 4.6% off. Most of the measured lines were read in abstracts, reviews and tables, and no mode in a gap of the host's bands was among them.", "known_error": "In 95 defects in oxides, nitrides and other crystals with wide gaps, a cell of about twice this size changed local modes by 0.5% on average and 2.6% at most, but for one that relaxed otherwise. A 2×2×2 k-mesh changed those of about 120 defects by 0.2% on average and 3% at most. Harder PAW files at 950 eV changed 115 defects' modes by 0.5% on average and 7% at most. Moving every atom changed three defects' by at most 0.2%. A mode near a band's edge can count as local in one cell and not in another, and one can be missed if it's weakly localised, above all in a gap, or if it lies mostly on a displaced neighbour. Under 1,000 cm⁻¹ HSE06's values, which come from its forces, are now and then rough. ", "definitions": "A local mode here lies outside the perfect crystal's phonon bands (over 1% above their top, or in a gap and 2.5% clear of them), and has at least 30% of its kinetic energy on the light atoms and their neighbours. The defect's other atoms may have modes of their own, which are given apart, and only where they were calculated and lie over 2% above the bands. The point group is that of the atoms within about 3 Å of the defect, to 0.05 Å. Modes that it makes degenerate are given as one, at their mean, since the cell's shape and its k-points can split them, and can lower the point group too. Wavenumbers are harmonic unless they're called anharmonic, and are for each element's commonest isotope. Whether a mode shows in infrared absorption or Raman scattering isn't calculated. A light atom's force constants and own wavenumbers are with every other atom held, along its three principal axes, and aren't lines of a spectrum. Its quartiles are those of the wavenumbers among which its kinetic energy along that axis is shared once all atoms move. Inside the host's bands these are rough, since they rest mostly on the perfect crystal's force constants, and are no sharp lines. A small v is a vacancy.", "notes": ["In the search another spin lay within about 0.1 eV, so its spin is undecided."], "structure_in_r²SCAN": {"shape": "One S lies 0.50 Å from a 4-fold site of N, with 3 Ga at 2.29 Å. A 4-fold site of Ga is empty, 1.46 Å from the S.", "point_group": "C3v", "atoms_Å": {"S#1": "0.000 0.000 0.000", "Ga#2": "1.724 0.989 1.142", "Ga#3": "-1.725 0.991 1.141", "Ga#4": "-0.003 -1.990 1.139", "N#5": "-1.812 1.041 -2.175", "N#6": "1.803 1.034 -2.175", "N#7": "-0.004 -2.081 -2.172"}, "largest_force_left_eV/Å": 0.009}, "electrons_in_r²SCAN": {"net_spin_μB": 3, "moments_in_the_atoms'_spheres_μB": {"S#1": 0.1, "N#5": 0.61, "N#6": 0.6, "N#7": 0.61}, "least_gap_within_one_spin_at_the_k_point_eV": 1.25, "energies_of_other_net_spins_above_it_unrelaxed_eV": {"1 μB": 0.01, "5 μB": 3.68}}, "top_of_the_host's_phonon_bands_in_r²SCAN": "742 cm⁻¹, from the force constants of a perfect cell of 156 sites. Those lack the long-range field of the longest longitudinal optical waves, which may lie higher, or in a gap. Without that field a gap among the optical bands can also close, and a mode in it then isn't listed.", "local_modes": [{"r²SCAN_wavenumber_cm⁻¹": 356, "degeneracy": 2, "split_in_this_cell_into_cm⁻¹": [356, 355], "lies": "in the gap between the host's phonon bands, from 342 to 538 cm⁻¹", "shares_of_its_kinetic_energy": {"S#1": 0.68, "Ga#2": 0.07, "Ga#3": 0.07, "Ga#4": 0.07}, "isotopes_in_r²SCAN": [{"change": "³⁴S in place of ³²S at S#1", "no_value": "It then mixes with other modes, or no longer counts as local."}], "by_method_cm⁻¹": {"r²SCAN": 356, "HSE06": 357, "PBEsol": 332, "RPBE": 338}, "methods'_range_as_%_of_their_mean": 7.2}], "light_atoms_in_r²SCAN": [{"atom": "S#1", "neighbours_Å": {"Ga#2": 2.292, "Ga#3": 2.293, "Ga#4": 2.293}, "principal_axes": [{"axis": "-0.49 -0.87 0.00", "force_constant_eV/Å²": 12.8, "own_wavenumber_cm⁻¹": 330, "quartiles_cm⁻¹": [320, 360, 360]}, {"axis": "-0.87 0.49 0.00", "force_constant_eV/Å²": 12.7, "own_wavenumber_cm⁻¹": 329, "quartiles_cm⁻¹": [320, 350, 350]}, {"axis": "0.00 0.00 1.00", "force_constant_eV/Å²": 8.11, "own_wavenumber_cm⁻¹": 263, "quartiles_cm⁻¹": [180, 280, 320]}]}], "bonds_by_method_Å": {"mean from S#1 to Ga#2, Ga#3 and Ga#4": {"r²SCAN": 2.293, "HSE06": 2.293, "PBEsol": 2.314, "RPBE": 2.316}}, "host_crystal": {"primitive_cell_Å": ["3.1839 0.0000 0.0000", "-1.5920 2.7574 0.0000", "0.0000 0.0000 5.1846"], "supercell_matrices": {"72 sites": [[-2, 1, 1], [2, -1, 1], [3, 3, 1]]}}, "run_times": ["r²SCAN relaxation, force constants and local modes, in VASP, in the small cell (71 atoms): 1,459 s on 16 vCPUs (AMD EPYC).", "HSE06 relaxation and displacements, in VASP, in the small cell (71 atoms): 2,883 s on 32 vCPUs (AMD EPYC).", "PBEsol relaxation and displacements, in VASP, in the small cell (71 atoms): 688 s on 16 vCPUs (AMD EPYC).", "RPBE relaxation and displacements, in VASP, in the small cell (71 atoms): 775 s on 16 vCPUs (AMD EPYC).", "r²SCAN single point at another spin, in VASP, in the small cell, 2 runs (71 atoms): 154 to 419 s each on 16 vCPUs (AMD EPYC)."]}